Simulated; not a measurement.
{"series": "Wet etching by HF with acetic acid, with 3 further water molecules: Si–NHSiH₃, with NH₂ or F on the centre", "what_changes": "the number of F groups on the centre", "about": "These values are gathered from the members' own records, and the series may have further members that aren't given here. A pair of members is compared in the methods that have both. The methods disagree on it if two put it in opposite orders, each by more than any stated margin, and it's otherwise too close to tell if one is within that margin. Signs are counted likewise. A percentage is null where the mean size is within the margin. Agreement between methods doesn't show that they're right.", "quantities": [{"quantity": "the free-energy barrier at 25 °C, in kJ/mol, as the largest rise from the separate reactants, their complex or an intermediate", "methods_and_checks": ["Each cluster is a free molecule, whose name gives the bond that breaks after a dash, or as atoms 1 and 2 of its SMILES, and one step's rate isn't a film's etch rate. The functionals' values are def2-TZVPD single points by PySCF 2.15.1, in SMD water unless another continuum is named, on B3LYP-D4's structures, which a learned potential proposed, and with B3LYP-D4's vibrations. Any CCSD(T) is Psi4 1.11's DLPNO, with MP2's correction to the basis limit and ωB97M-V's solvation. The separate reactants are the cluster alone, and the etchant with its waters, each at 1 mol/L but for water, which is pure. Every method's barrier is along the path whose top is the lowest found by ωB97M-V, though it may start from a minimum beside that path, and every method's highest free energy is on that same path, which needn't be the lowest by the other methods. These calculations missed their check against measurements. ωB97M-V's barriers are 13 kJ/mol (17%) off on average for molecules in water, and order 49 of 53 clearly different pairs rightly, but its differences are about as far off as the measured ones are large. Against films' etch rates it's 27 kJ/mol (30%) off for Si, Ge and their compounds, and 44 (54%) too low for metals' oxides. It orders only 24 of 35 clear pairs of films rightly, and wrongly makes nitride faster than silica in dilute HF, and Ge slower than Si in H₂O₂.", "The etchant's parts start together, and the cost of bringing them together from a dilute bath is left out."]}, {"quantity": "the path's highest free energy above the separate reactants at 25 °C, in kJ/mol", "methods_and_checks": ["Each cluster is a free molecule, whose name gives the bond that breaks after a dash, or as atoms 1 and 2 of its SMILES, and one step's rate isn't a film's etch rate. The functionals' values are def2-TZVPD single points by PySCF 2.15.1, in SMD water unless another continuum is named, on B3LYP-D4's structures, which a learned potential proposed, and with B3LYP-D4's vibrations. Any CCSD(T) is Psi4 1.11's DLPNO, with MP2's correction to the basis limit and ωB97M-V's solvation. The separate reactants are the cluster alone, and the etchant with its waters, each at 1 mol/L but for water, which is pure. Every method's barrier is along the path whose top is the lowest found by ωB97M-V, though it may start from a minimum beside that path, and every method's highest free energy is on that same path, which needn't be the lowest by the other methods. These calculations missed their check against measurements. ωB97M-V's barriers are 13 kJ/mol (17%) off on average for molecules in water, and order 49 of 53 clearly different pairs rightly, but its differences are about as far off as the measured ones are large. Against films' etch rates it's 27 kJ/mol (30%) off for Si, Ge and their compounds, and 44 (54%) too low for metals' oxides. It orders only 24 of 35 clear pairs of films rightly, and wrongly makes nitride faster than silica in dilute HF, and Ge slower than Si in H₂O₂.", "The etchant's parts start together, and the cost of bringing them together from a dilute bath is left out."], "members": [{"member": "Si(NH₂)₃–NHSiH₃", "ωB97M-V": -1.7, "PBE0-D3(BJ)": 1.8, "r²SCAN-D4": -3.8, "LC-ωPBE-D3(BJ)": -2.9, "ωB97M-V in C-PCM": 14.1}, {"member": "Si(NH₂)₂F–NHSiH₃", "ωB97M-V": 8.2, "PBE0-D3(BJ)": 9.3, "r²SCAN-D4": 3.6, "LC-ωPBE-D3(BJ)": 5.9, "ωB97M-V in C-PCM": 14.3}, {"member": "SiF₃–NHSiH₃", "ωB97M-V": 30.8, "PBE0-D3(BJ)": 34.3, "r²SCAN-D4": 25.4, "LC-ωPBE-D3(BJ)": 33.0, "ωB97M-V in C-PCM": 47.1}], "agreement": {"margin": 4.0, "all methods": {"on_each_member's_sign": {"agree": 1, "disagree": 0, "too_close_to_tell": 2}, "on_each_pair's_order": {"agree": 2, "disagree": 0, "too_close_to_tell": 1}}, "PBE0-D3(BJ) against ωB97M-V": {"on_each_member's_sign": {"agree": 2, "disagree": 0, "too_close_to_tell": 1}, "on_each_pair's_order": {"agree": 3, "disagree": 0}, "mean_difference": 2.7, "mean_absolute_difference_as_percent_of_the_mean_size": 19.9, "mean_absolute_difference_in_changes_between_members_as_percent_of_their_mean_size": 7.4}, "r²SCAN-D4 against ωB97M-V": {"on_each_member's_sign": {"agree": 1, "disagree": 0, "too_close_to_tell": 2}, "on_each_pair's_order": {"agree": 3, "disagree": 0}, "mean_difference": -4.03, "mean_absolute_difference_as_percent_of_the_mean_size": 29.7, "mean_absolute_difference_in_changes_between_members_as_percent_of_their_mean_size": 10.2}, "LC-ωPBE-D3(BJ) against ωB97M-V": {"on_each_member's_sign": {"agree": 2, "disagree": 0, "too_close_to_tell": 1}, "on_each_pair's_order": {"agree": 3, "disagree": 0}, "mean_difference": -0.433, "mean_absolute_difference_as_percent_of_the_mean_size": 14.0, "mean_absolute_difference_in_changes_between_members_as_percent_of_their_mean_size": 13.8}, "ωB97M-V in C-PCM against ωB97M-V": {"on_each_member's_sign": {"agree": 2, "disagree": 0, "too_close_to_tell": 1}, "on_each_pair's_order": {"agree": 2, "disagree": 0, "too_close_to_tell": 1}, "mean_difference": 12.7, "mean_absolute_difference_as_percent_of_the_mean_size": 93.9, "mean_absolute_difference_in_changes_between_members_as_percent_of_their_mean_size": 31.4}}}]}